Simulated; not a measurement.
{"what": "One Ar atom of 50 eV hits β-Si₃N₄(0001) with 6.0 OH and 6.0 NH per nm², along the normal, as an ion from a plasma would", "aimed_at": "point 1 of an evenly scattered sequence", "series": "Other records change one of the energy, the projectile, the angle, the aim and the surface.", "method": "Born–Oppenheimer dynamics on r²SCAN forces from plane-wave PAW DFT in VASP, at a cutoff of 400 eV, with the PAW files Si_GW, N_GW_new, H_GW, O_GW_new and Ar_GW, the Γ point, Gaussian smearing of 0.08 eV and no dipole correction. Our script moved the atoms by velocity Verlet, with a varying time step. The slab was relaxed in r²SCAN, to forces of 0.04 eV/Å, and starts at rest, with no thermal or zero-point motion. The Ar arrives as a neutral atom with 50 eV far from the surface, and stands for an ion that has been neutralised on its way in. The atoms at the slab's back are on weak springs, with friction and a mass of at least 16 daltons, so that they take up the shock as a deep solid would. Atoms over 4.9 Å to the side of the first contact have a weaker friction, which takes up what would have spread sideways, unless the projectile has touched them or they're off their sites. Spin-polarised states are tried as atoms come loose. They're also tried every 70 steps while a bond is broken. If a trial's state is lower, and the atom or group that gains the moment is loose, that gets the difference back as motion, having been pulled back by too high a state. Otherwise the difference is lost. Whatever comes clear of the slab is taken out of the cell, and its energy is corrected for the rest of its way by calculating it and the slab apart. The run ends 60 fs after the last atom had 1 eV or was on its way out, or at a limit of time or steps. It goes on for up to 510 fs after the hardest collision while a halogen, or a projectile heavier than He, is driven in and most of the energy is potential, since it may then rebound. If a bond has changed, an atom other than H is over 2 Å from its place, or the slab has gained or lost an atom, it's then relaxed with its back held, which is a sudden quench.", "surface": "The slab was cut from the bulk crystal, with five atomic planes. Its lowest layers are held at the bulk's places, and their cut bonds are capped with H. Its top was annealed with the learned potential PET-MAD-S 1.6, and r²SCAN+rVV10 then chose among several forms. The crystal's own narrow channels run straight through the slab, to its held back. Its lowest empty level lies at its back. The cell is Si₄₅N₆₀O₉H₃₆, over 150 Å², and 8.3 Å thick. Here only 60 atoms count as its back, and the rest are free.", "known_errors": "This is one trajectory, and no yield or mean. The first collision changes smoothly with the aim and the energy, but what leaves and what damage stays can change wholly with a shift of a few tenths of an Å, as a real surface's vibrations would bring. The surface is undamaged, where one under a plasma is soon disordered. The electrons stay in their ground state, so an ion's neutralisation energy and any heating of the electrons are left out. Along the part of its path that lies no more than 1 Å outside the slab, Lindhard and Scharff's formula puts the projectile's loss to them at 2.1 eV (4% of its energy), which is only a rough guide for so slow an atom, and ignores the slab's gap, which should lessen it. The usual cells' sizes and frictions were tested with the learned potential NEP89 and a ZBL repulsion, on 780 impacts of Ar at 25 to 75 eV on 13 surfaces, against cells of about 800 to 1,500 atoms, which for the amorphous ones were wider but no deeper. The projectile's fate was the same in 97%, and the energy that it kept differed by a mean 0.4% of the impact's. Where either cell lost an atom off its top, both lost as many in about 70%. The counts of broken bonds differed by 28% of their mean. This sort of impact hasn't been checked against measurements.", "doubts": ["Some of these results are doubtful; see the notes after them."], "depths": "Depths count down from the host's top, which is the highest atom of its own elements in the slab at rest, outside any loose molecule, and are negative above that. Bonds are judged by distance.", "first_atoms_near_the_line_of_flight_in_r²SCAN": [{"atom": "H", "depth_Å": -1.09, "off_the_line_by_Å": 1.51, "bonded_to": "1 O", "its_shortest_bond_Å": 0.98, "Bader_charge_e": 0.69}, {"atom": "H", "depth_Å": -0.49, "off_the_line_by_Å": 0.44, "bonded_to": "1 N", "its_shortest_bond_Å": 1.03, "Bader_charge_e": 0.5}, {"atom": "N", "depth_Å": 0.17, "off_the_line_by_Å": 0.45, "bonded_to": "2 Si and 1 H", "its_shortest_bond_Å": 1.03, "Bader_charge_e": -2.03}, {"atom": "Si", "depth_Å": 1.58, "off_the_line_by_Å": 0.71, "bonded_to": "4 N", "its_shortest_bond_Å": 1.72, "Bader_charge_e": 3.08}], "outcome_in_r²SCAN": "The Ar is reflected, and keeps 6.02 eV (12.0% of its energy). Nothing else leaves within 326 fs. Once relaxed, atoms of the slab that have moved by over 1 Å: 1 N and 4 H (the deepest began 0.2 Å beneath the host's top). The furthest move is 1.78 Å. Bonds between its remaining atoms that are broken: 1 Si–N and 1 N–H. New ones: 1 N–N and 1 Si–H (1.49 to 1.53 Å).", "the_trajectory_in_r²SCAN": {"fs": 326, "steps": 400, "the_projectile's_greatest_depth_Å": 0.59, "its_closest_approaches_Å": {"H": 1.21, "N": 1.54, "O": 2.39, "Si": 1.95}, "falls_to_a_lower_electronic_state": ["0.14 eV at 94 fs"], "what_came_clear": [{"what": "Ar", "through": "the top", "clear_after_fs": 167, "kinetic_energy_far_away_eV": 6.02, "degrees_from_the_normal": 10, "turned_by_degrees": 170, "cost_of_the_rest_of_its_way_when_taken_out_eV": 0.03}], "greatest_kinetic_energy_of_one_of_the_slab's_atoms_eV": {"Si": {"in_the_trajectory": 6.07, "from_a_head-on_collision_of_two_free_atoms": 48.48}, "N": {"in_the_trajectory": 16.86, "from_a_head-on_collision_of_two_free_atoms": 38.44}, "H": {"in_the_trajectory": 4.56, "from_a_head-on_collision_of_two_free_atoms": 4.8}, "O": {"in_the_trajectory": 1.17, "from_a_head-on_collision_of_two_free_atoms": 40.84}}, "where_the_energy_is_at_the_end_eV": {"the_motion_of_all_that_left": 6.02, "the_motion_of_all_that_stayed": 6.23, "potential_energy": 12.55, "taken_up_by_friction": 25.62, "lost_in_changes_of_electronic_state": 0.14, "lost_by_the_total's_error": -0.55}, "some_steps": {"columns": ["fs", "the projectile's depth, Å", "its kinetic energy, eV", "its nearest atom, Å", "the slab's kinetic energy, eV", "the potential energy, eV"], "rows": [[0.8, -3.66, 50.03, "H 2.98", 0.0, -0.03], [5.0, -3.01, 49.92, "H 2.44", 0.0, 0.07], [9.2, -2.36, 48.93, "H 1.94", 0.01, 1.05], [13.4, -1.73, 43.63, "H 1.47", 0.61, 5.74], [18.4, -1.07, 27.11, "N 1.56", 7.36, 15.52], [24.9, -0.47, 13.17, "N 1.78", 20.24, 16.58], [34.1, 0.12, 7.81, "Si 1.99", 10.28, 31.93], [68.0, 0.39, 2.01, "Si 2.27", 10.32, 32.3], [101.6, -0.68, 4.26, "H 2.09", 14.31, 21.73], [138.4, -2.52, 5.99, "H 2.78", 12.48, 17.33], [161.6, -3.76, 6.05, "H 3.15", 10.06, 17.74], [201.9, null, null, null, 10.08, 15.07], [323.1, null, null, null, 5.9, 12.98]]}}, "the_hardest_collision": {"about": "The step with the greatest force on the projectile, before anything had left. Its potential energy counts from the slab at rest and the projectile far away, and is a single point in each method on r²SCAN's structures.", "fs": 18.4, "depth_Å": -1.07, "nearest_atom": "N", "distance_Å": 1.56, "r²SCAN_force_eV_per_Å": 32.3, "the_projectile's_kinetic_energy_eV": 27.11, "potential_energy_eV": {"r²SCAN": 15.52, "r²SCAN+rVV10": 15.32, "PBEsol": 14.45, "RPBE": 15.83}, "the_methods'_spread": "1.38 eV, which is 3% of the impact's energy"}, "afterwards": {"about": "The slab was relaxed in r²SCAN to forces of 0.06 eV/Å, which can leave a few tenths of an eV of strain. The lasting energy is that of this slab, and of each atom or group that was taken out, relaxed and at rest, over the untouched slab's and the free projectile's. The other methods' are single points on r²SCAN's structures.", "lasting_energy_eV (negative is downhill)": {"r²SCAN": 4.57, "r²SCAN+rVV10": 4.6, "PBEsol": 4.5, "RPBE": 3.96}, "methods_on_its_sign": "they agree", "starting_places_with_no_like_atom_within_1_Å": "1 N and 4 H", "the_furthest_moves_of_over_1_Å": ["H from 3.42 2.85 1.09 to 4.46 1.65 1.90", "H from -3.90 -5.29 1.09 to -5.31 -5.86 1.97", "H from 2.67 -1.50 1.09 to 1.39 -1.74 1.91", "H from 0.35 -0.26 0.49 to -0.22 -0.68 1.55", "N from -0.42 -0.16 -0.17 to -1.30 -0.42 -0.71"]}, "starting_structure": {"about": "36 atoms at and beneath the first contact, relaxed in r²SCAN. All places are in Cartesian Å, with x and y from the aim, and z from the host's top. The line of flight crosses x = y = 0 at z = 3.18.", "cell": [[-6.579, 11.395, 0.0], [-13.158, 0.0, 0.0], [0.0, 0.0, 22.3]], "r²SCAN_gap_on_these_k-points_eV": 4.85, "atoms": ["O -0.54 2.28 1.19", "O 1.75 -1.82 1.19", "O -2.41 -1.58 1.19", "H -0.73 1.32 1.09", "H 2.67 -1.50 1.09", "H -3.16 -0.94 1.09", "H 3.42 2.85 1.09", "H -3.90 2.30 1.09", "H 0.35 -0.26 0.49", "H 1.50 2.72 0.49", "H 3.51 0.23 0.49", "N -0.40 -2.90 0.00", "Si -1.44 -1.54 -0.13", "Si 1.30 -2.68 -0.12", "Si -1.06 3.11 -0.13", "Si -1.06 -4.48 -0.13", "N 3.81 -0.49 -0.17", "N 1.98 3.34 -0.17", "N -2.77 3.31 -0.17", "N -4.60 -0.46 -0.17", "N 1.98 -4.26 -0.17", "N -0.42 -0.16 -0.17", "N 1.79 0.90 -1.47", "Si 0.07 0.70 -1.58", "Si 2.82 -0.50 -1.58", "Si 2.48 2.48 -1.58", "Si -4.10 -1.32 -1.58", "N -0.65 2.27 -1.59", "N 1.82 -1.91 -1.59", "N -2.38 -1.48 -1.59", "N -0.40 -2.90 -3.02", "N -0.41 -0.11 -3.04", "Si -1.44 -1.51 -3.05", "Si 1.32 -2.70 -3.05", "Si -1.09 3.10 -3.05", "Si 0.08 0.68 -4.50"]}, "notes_on_the_results": {"doubts": ["The run reached its limit of steps at 326 fs, so more might yet have happened."]}, "run_times": ["r²SCAN relaxation in VASP (150 atoms): 585 s on 32 vCPUs (AMD EPYC).", "single points of a free atom or molecule in VASP, in several spin states (r²SCAN) (1 atoms): 32 s on 16 vCPUs (AMD EPYC).", "a leg of a r²SCAN trajectory in VASP, 3 runs (151 atoms): 6,054 to 7,286 s each on 32 vCPUs (AMD EPYC, Intel Xeon).", "single points in VASP (r²SCAN, r²SCAN+rVV10, PBEsol, RPBE), 3 runs (150 to 151 atoms): 220 to 335 s each on 32 vCPUs (AMD EPYC).", "single points of a free atom or molecule in VASP, in several spin states (r²SCAN, r²SCAN+rVV10, PBEsol, RPBE) (1 atoms): 54 s on 16 vCPUs (AMD EPYC).", "r²SCAN relaxation in VASP, after an impact (150 atoms): 4,000 s on 32 vCPUs (AMD EPYC).", "r²SCAN single point in VASP, with Bader's charges by critic2 (150 atoms): 212 s on 32 vCPUs (Intel Xeon)."]}